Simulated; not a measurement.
{"series": "Diffusion of F along the Σ9 (221)[1-10] symmetric tilt boundary of metals", "what_changes": "the host", "about": "These values are gathered from the members' own records, and the series may have further members that aren't given here. A pair of members is compared in the methods that have both. The methods disagree on it if two put it in opposite orders, each by more than any stated margin, and it's otherwise too close to tell if one is within that margin. Signs are counted likewise. A percentage is null where the mean size is within the margin. Agreement between methods doesn't show that they're right.", "quantities": [{"quantity": "activation energy in the easiest direction, in eV", "methods_and_checks": ["r²SCAN forms and saddles in the DFT code, from a learned potential's search, with the other methods as single points on those structures, scaled to their own lattices. They're at 0 K, with one defect in a small periodic cell. Each activation energy counts from the lowest state in its own cell, so a boundary that binds the mover can have a higher one than the crystal and still carry more. H, B, C, N and O were made to travel only as interstitials. This sort missed its lab check, of activation energies in metals. Differences between guests in one metal were off by 0.41 eV, or 148% of their measured size. Differences between metals' self-diffusion were off by 0.50 eV, or 54% of their measured size. Most guests' measurements are of the triple product, which includes segregation, and were compared with the route's top over the guest in the perfect crystal. The median of three of our higher-energy boundaries stood for a polycrystal. Each was taken in its easiest direction, though a real polycrystal needs the harder ones too."], "members": [{"member": "Al (fcc)", "r²SCAN": 0.4, "PBEsol": 0.3, "RPBE": 0.32}, {"member": "Cu (fcc)", "r²SCAN": 0.14, "PBEsol": 0.15, "RPBE": 0.18}, {"member": "Mo (bcc)", "r²SCAN": 1.45, "PBEsol": 1.54, "RPBE": 1.42}, {"member": "Rh (fcc)", "r²SCAN": 0.53, "PBEsol": 0.48, "RPBE": 0.56}, {"member": "W (bcc)", "note": "For F as an interstitial, at the boundary: in this narrow cell it can travel through its periodic image, by a closed row of displaced atoms or by leaving a part of itself behind, which is no lone defect's route. Such forms, and the hops whose proposed paths do so, were set aside. ", "r²SCAN": 1.7, "PBEsol": 1.66, "RPBE": 1.77}, {"member": "Ir (fcc)", "r²SCAN": 1.39, "PBEsol": 1.18, "RPBE": 1.31}], "agreement": {"margin": 0.05, "all methods": {"on_each_member's_sign": {"agree": 6, "disagree": 0}, "on_each_pair's_order": {"agree": 15, "disagree": 0}}, "PBEsol against r²SCAN": {"on_each_member's_sign": {"agree": 6, "disagree": 0}, "on_each_pair's_order": {"agree": 15, "disagree": 0}, "mean_difference": -0.05, "mean_absolute_difference_as_percent_of_the_mean_size": 8.9, "mean_absolute_difference_in_changes_between_members_as_percent_of_their_mean_size": 15.6}, "RPBE against r²SCAN": {"on_each_member's_sign": {"agree": 6, "disagree": 0}, "on_each_pair's_order": {"agree": 15, "disagree": 0}, "mean_difference": -0.00833, "mean_absolute_difference_as_percent_of_the_mean_size": 5.9, "mean_absolute_difference_in_changes_between_members_as_percent_of_their_mean_size": 9.9}}}, {"quantity": "segregation energy of the lowest state, in eV (negative where it's bound)", "methods_and_checks": ["r²SCAN forms and saddles in the DFT code, from a learned potential's search, with the other methods as single points on those structures, scaled to their own lattices. They're at 0 K, with one defect in a small periodic cell. Each activation energy counts from the lowest state in its own cell, so a boundary that binds the mover can have a higher one than the crystal and still carry more. H, B, C, N and O were made to travel only as interstitials. This sort missed its lab check, of activation energies in metals. Differences between guests in one metal were off by 0.41 eV, or 148% of their measured size. Differences between metals' self-diffusion were off by 0.50 eV, or 54% of their measured size. Most guests' measurements are of the triple product, which includes segregation, and were compared with the route's top over the guest in the perfect crystal. The median of three of our higher-energy boundaries stood for a polycrystal. Each was taken in its easiest direction, though a real polycrystal needs the harder ones too."], "members": [{"member": "Al (fcc)", "r²SCAN": -0.66, "PBEsol": -0.59, "RPBE": -0.52}, {"member": "Cu (fcc)", "r²SCAN": -0.74, "PBEsol": -0.71, "RPBE": -0.62}, {"member": "Mo (bcc)", "r²SCAN": -2.93, "PBEsol": -2.8, "RPBE": -2.63}, {"member": "Rh (fcc)", "r²SCAN": -1.23, "PBEsol": -1.27, "RPBE": -1.14}, {"member": "W (bcc)", "note": "For F as an interstitial, at the boundary: in this narrow cell it can travel through its periodic image, by a closed row of displaced atoms or by leaving a part of itself behind, which is no lone defect's route. Such forms, and the hops whose proposed paths do so, were set aside. ", "r²SCAN": -3.68, "PBEsol": -3.48, "RPBE": -3.4}, {"member": "Ir (fcc)", "r²SCAN": -1.78, "PBEsol": -1.74, "RPBE": -1.66}], "agreement": {"margin": 0.05, "all methods": {"on_each_member's_sign": {"agree": 6, "disagree": 0}, "on_each_pair's_order": {"agree": 15, "disagree": 0}}, "PBEsol against r²SCAN": {"on_each_member's_sign": {"agree": 6, "disagree": 0}, "on_each_pair's_order": {"agree": 15, "disagree": 0}, "mean_difference": 0.0717, "mean_absolute_difference_as_percent_of_the_mean_size": 4.6, "mean_absolute_difference_in_changes_between_members_as_percent_of_their_mean_size": 6.9}, "RPBE against r²SCAN": {"on_each_member's_sign": {"agree": 6, "disagree": 0}, "on_each_pair's_order": {"agree": 15, "disagree": 0}, "mean_difference": 0.175, "mean_absolute_difference_as_percent_of_the_mean_size": 9.5, "mean_absolute_difference_in_changes_between_members_as_percent_of_their_mean_size": 7.0}}}, {"quantity": "activation energy in the easiest direction less the perfect crystal's, in eV", "methods_and_checks": ["r²SCAN forms and saddles in the DFT code, from a learned potential's search, with the other methods as single points on those structures, scaled to their own lattices. They're at 0 K, with one defect in a small periodic cell. Each activation energy counts from the lowest state in its own cell, so a boundary that binds the mover can have a higher one than the crystal and still carry more. H, B, C, N and O were made to travel only as interstitials. This sort missed its lab check, of activation energies in metals. Differences between guests in one metal were off by 0.41 eV, or 148% of their measured size. Differences between metals' self-diffusion were off by 0.50 eV, or 54% of their measured size. Most guests' measurements are of the triple product, which includes segregation, and were compared with the route's top over the guest in the perfect crystal. The median of three of our higher-energy boundaries stood for a polycrystal. Each was taken in its easiest direction, though a real polycrystal needs the harder ones too."], "members": [{"member": "Al (fcc)", "r²SCAN": -0.46, "PBEsol": -0.33, "RPBE": -0.4}, {"member": "Cu (fcc)", "r²SCAN": -0.96, "PBEsol": -1.06, "RPBE": -0.86}, {"member": "Mo (bcc)", "r²SCAN": 0.88, "PBEsol": 0.88, "RPBE": 0.71}, {"member": "Rh (fcc)", "r²SCAN": -1.93, "PBEsol": -1.98, "RPBE": -1.76}, {"member": "W (bcc)", "note": "For F as an interstitial, at the boundary: in this narrow cell it can travel through its periodic image, by a closed row of displaced atoms or by leaving a part of itself behind, which is no lone defect's route. Such forms, and the hops whose proposed paths do so, were set aside. ", "r²SCAN": 0.74, "PBEsol": 0.62, "RPBE": 0.63}, {"member": "Ir (fcc)", "r²SCAN": -1.55, "PBEsol": -2.09, "RPBE": -1.49}], "agreement": {"margin": 0.05, "all methods": {"on_each_member's_sign": {"agree": 6, "disagree": 0}, "on_each_pair's_order": {"agree": 14, "disagree": 1}}, "PBEsol against r²SCAN": {"on_each_member's_sign": {"agree": 6, "disagree": 0}, "on_each_pair's_order": {"agree": 14, "disagree": 1}, "mean_difference": -0.113, "mean_absolute_difference_as_percent_of_the_mean_size": 14.4, "mean_absolute_difference_in_changes_between_members_as_percent_of_their_mean_size": 17.6}, "RPBE against r²SCAN": {"on_each_member's_sign": {"agree": 6, "disagree": 0}, "on_each_pair's_order": {"agree": 15, "disagree": 0}, "mean_difference": 0.0183, "mean_absolute_difference_as_percent_of_the_mean_size": 10.3, "mean_absolute_difference_in_changes_between_members_as_percent_of_their_mean_size": 10.9}}}, {"quantity": "activation energy of that mover's dilute flux in the easiest direction less the perfect crystal's, in eV (with the segregation energy counted)", "methods_and_checks": ["r²SCAN forms and saddles in the DFT code, from a learned potential's search, with the other methods as single points on those structures, scaled to their own lattices. They're at 0 K, with one defect in a small periodic cell. Each activation energy counts from the lowest state in its own cell, so a boundary that binds the mover can have a higher one than the crystal and still carry more. H, B, C, N and O were made to travel only as interstitials. This sort missed its lab check, of activation energies in metals. Differences between guests in one metal were off by 0.41 eV, or 148% of their measured size. Differences between metals' self-diffusion were off by 0.50 eV, or 54% of their measured size. Most guests' measurements are of the triple product, which includes segregation, and were compared with the route's top over the guest in the perfect crystal. The median of three of our higher-energy boundaries stood for a polycrystal. Each was taken in its easiest direction, though a real polycrystal needs the harder ones too."], "members": [{"member": "Al (fcc)", "r²SCAN": -1.12, "PBEsol": -0.92, "RPBE": -0.92}, {"member": "Cu (fcc)", "r²SCAN": -1.7, "PBEsol": -1.76, "RPBE": -1.47}, {"member": "Mo (bcc)", "r²SCAN": -2.05, "PBEsol": -1.91, "RPBE": -1.92}, {"member": "Rh (fcc)", "r²SCAN": -3.16, "PBEsol": -3.25, "RPBE": -2.9}, {"member": "W (bcc)", "note": "For F as an interstitial, at the boundary: in this narrow cell it can travel through its periodic image, by a closed row of displaced atoms or by leaving a part of itself behind, which is no lone defect's route. Such forms, and the hops whose proposed paths do so, were set aside. ", "r²SCAN": -2.94, "PBEsol": -2.86, "RPBE": -2.77}, {"member": "Ir (fcc)", "r²SCAN": -3.33, "PBEsol": -3.83, "RPBE": -3.15}], "agreement": {"margin": 0.05, "all methods": {"on_each_member's_sign": {"agree": 6, "disagree": 0}, "on_each_pair's_order": {"agree": 15, "disagree": 0}}, "PBEsol against r²SCAN": {"on_each_member's_sign": {"agree": 6, "disagree": 0}, "on_each_pair's_order": {"agree": 15, "disagree": 0}, "mean_difference": -0.0383, "mean_absolute_difference_as_percent_of_the_mean_size": 7.5, "mean_absolute_difference_in_changes_between_members_as_percent_of_their_mean_size": 26.5}, "RPBE against r²SCAN": {"on_each_member's_sign": {"agree": 6, "disagree": 0}, "on_each_pair's_order": {"agree": 15, "disagree": 0}, "mean_difference": 0.195, "mean_absolute_difference_as_percent_of_the_mean_size": 8.2, "mean_absolute_difference_in_changes_between_members_as_percent_of_their_mean_size": 5.2}}}]}